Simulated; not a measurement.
{"formula": "Ca3Sb2", "space_group": "P-3m1", "property": "lattice thermal conductivity", "of": {"temperature_K": 300}, "method": {"name": "the phonons' Boltzmann equation with three-phonon, four-phonon and isotope scattering, and wave-like tunnelling between branches, on forces from r²SCAN+rVV10", "program": "The DFT code, phono3py 4.13 and FourPhonon 1.3, with our own scripts for the force constants", "known_error": "In our test of r²SCAN near 300 K on 44 crystals that are bonded in three dimensions, it lay typically 13% above single crystals' measured values and 50% above polycrystals', and one in ten was off by a factor of 2."}, "notes": ["The conductivity is a mean over directions, for the perfect lattice as it is at 0 K, whether or not that survives to this temperature.", "The force constants were fitted to the forces in 114 randomly displaced supercells, with Born charges found by perturbation theory with r²SCAN.", "The strongest bonds set the cubic forces' share, which says little of a loosely held atom.", "The carriers' medians are weighted by the heat that each mode carries, and that of the free path needn't be the product of the other two. These medians follow whichever modes still carry the heat, so more scattering can raise them.", "Branches are counted from the lowest at each wavevector.", "The phonons' mesh has 2,475 wavevectors, and a listed mode's share of the heat is that of all its equivalent wavevectors together. The modes nearest Γ also stand for the longer waves that the mesh misses, so their shares, and those of the lowest frequencies, depend on the mesh.", "Tunnelling between branches is in the conductivity, and is left out of the shares of the heat and of the medians.", "An element's sites are numbered in the order in which the structure lists them.", "Wavevectors q are in the reciprocal axes of the conventional cell.", "The values leave out spin–orbit coupling.", "The remaining notes are on the crystal's structure and ground state.", "Without spin–orbit coupling, a narrow gap in r²SCAN+rVV10 of a compound of Sb, Te, Hg or Tl can be too wide as well as too narrow."], "caution": "The crystal's structure or ground state is in some doubt; see the notes after the results.", "values": {"conductivity_W_per_m_K": 2.1, "conductivity_by_axis_W_per_m_K": {"a": 1.9, "b": 1.9, "c": 2.5}, "isotopically_pure_conductivity_W_per_m_K": 2.1, "conductivity_in_100_nm_grains_W_per_m_K": 1.5, "conductivity_by_axis_within_one_100_nm_grain_W_per_m_K": {"a": 1.3, "b": 1.3, "c": 1.8}, "frequency_below_which_heat_is_carried_in_100_nm_grains_cm-1": {"50%": 46, "90%": 103}, "percent_of_heat_by_the_lowest_three_branches_in_100_nm_grains": 78, "lattice_thermal_diffusivity_mm2_per_s": 1.8, "isochoric_heat_capacity_MJ_per_m3_K": 1.19, "heat_carriers": {"median_free_path_nm": 20, "median_speed_km_per_s": 2.7, "median_lifetime_ps": 7.6, "percent_of_heat_capacity_that_carries_half_the_heat": 1.0}, "frequency_below_which_heat_is_carried_cm-1": {"50%": 35, "90%": 87}, "percent_of_heat_by_frequency_cm-1": {"0 to 20": 18, "20 to 40": 37, "40 to 60": 21, "60 to 80": 11, "80 to 100": 5, "100 to 120": 2, "120 to 140": 1, "over 140": 4}, "percent_of_heat_by_branch": {"1": 22, "2": 35, "3": 28, "4": 3, "5": 4, "6": 3, "7 to 15": 5}, "modes_that_carry_the_most_heat": [{"branch": 3, "at": "q = (1/15, 0, 0)", "equivalent_wavevectors": 6, "frequency_cm-1": 21, "speed_km_per_s": 4.2, "lifetime_ps": 67, "percent_of_heat": 6.7}, {"branch": 2, "at": "q = (1/15, 0, 1/11)", "equivalent_wavevectors": 6, "frequency_cm-1": 17, "speed_km_per_s": 2.7, "lifetime_ps": 190, "percent_of_heat": 6.3}, {"branch": 3, "at": "q = (0, 1/15, 1/11)", "equivalent_wavevectors": 6, "frequency_cm-1": 29, "speed_km_per_s": 4.4, "lifetime_ps": 46, "percent_of_heat": 4.1}, {"branch": 2, "at": "q = (1/15, 0, 0)", "equivalent_wavevectors": 6, "frequency_cm-1": 13, "speed_km_per_s": 2.7, "lifetime_ps": 92, "percent_of_heat": 3.9}, {"branch": 1, "at": "q = (2/15, 0, 1/11)", "equivalent_wavevectors": 6, "frequency_cm-1": 24, "speed_km_per_s": 3.1, "lifetime_ps": 44, "percent_of_heat": 1.5}, {"branch": 3, "at": "q = (1/15, 0, 1/11)", "equivalent_wavevectors": 6, "frequency_cm-1": 27, "speed_km_per_s": 4.0, "lifetime_ps": 19, "percent_of_heat": 1.5}, {"branch": 2, "at": "q = (1/15, 1/15, 0)", "equivalent_wavevectors": 6, "frequency_cm-1": 24, "speed_km_per_s": 2.6, "lifetime_ps": 50, "percent_of_heat": 1.4}, {"branch": 2, "at": "q = (1/15, 0, 2/11)", "equivalent_wavevectors": 6, "frequency_cm-1": 27, "speed_km_per_s": 2.7, "lifetime_ps": 54, "percent_of_heat": 1.4}], "heat_capacity_weighted_anharmonic_linewidth_percent_of_frequency": 3.7, "cubic_forces_at_classical_thermal_displacements_percent_of_harmonic": 19, "four_phonon_percent_of_heat_carrying_phonons_scattering": 10, "tunnelling_percent_of_conductivity": 6}, "structure": {"cell": {"a": 5.123, "c": 7.342}, "sites": [["Ca", "1a", 0, 0, 0], ["Ca", "2d", "1/3", "2/3", 0.337], ["Sb", "2d", "1/3", "2/3", 0.7779]], "relaxed_in": "r²SCAN+rVV10", "starting_structure": "a guess, made by putting other elements into another crystal's structure, and relaxing or resizing it with learned potentials"}, "ground_state": {"method": "r²SCAN+rVV10", "program": "dft", "energy_above_hull_meV_per_atom": 31, "magnetic_order": "none"}, "notes_on_the_results": {"notes": ["The conductivity would be 13% higher without four-phonon scattering, and unchanged in the relaxation-time approximation.", "Our own correction for the longest sound waves, which phono3py's mesh samples poorly, gives 11% of the conductivity.", "The grains' walls are taken to scatter every phonon. The conductivity in grains includes 0.12 W/(m K) of tunnelling, which was calculated again with the walls' scattering added to the modes' widths. The values by axis within one grain include tunnelling.", "Tunnelling isn't calculated again for the mean values without four-phonon scattering and with one isotope of each element, but is held at 0.12 W/(m K).", "By the fitted force constants, the lowest optical mode at Γ is 79 cm⁻¹, moving the atoms mostly perpendicular to c, with 83% of its kinetic energy on Sb and 17% on Ca (17% on Ca2); and the lowest mode of the waves that double the cell, at L, is 26 cm⁻¹, with 62% of its kinetic energy on Sb and 38% on Ca (27% on Ca2 and 10% on Ca1). Under 40 cm⁻¹ the fit can be off by tens of cm⁻¹, and can hide a weak instability. A mode can be low because its atoms are heavy, so these shares needn't show which atom is held most loosely.", "A separate calculation of its harmonic spectrum, by frozen waves, found no imaginary mode at its own wavevectors.", "The remaining notes are on the crystal's structure and ground state.", "Another structure of this formula, one built by analogy with a form of Ca₂CdSb₂, in space group Pnma, lies 28 meV per atom below the crystal."]}, "run_times": {"this_property": ["Drawing of randomly displaced supercells: 1 s on 4 vCPUs (Intel Xeon).", "r²SCAN+rVV10 single point, 60 runs: from 6 s to 36 s (both of those: 30 atoms, 2×2×2 k-mesh) on 16 vCPUs, summing to 13 min.", "r²SCAN+rVV10 single point, 58 runs: from 12 s (20 atoms, 2×2×2 k-mesh) to 32 s (25 atoms, 8 k-points) on 4 vCPUs, summing to 19 min.", "r²SCAN DFPT permittivity and Born charges with their ground state (5 atoms, 108 k-points, 240-point k-mesh for the density and further k-points of its own for the field's response): 46 s on 4 vCPUs (Intel Xeon).", "phono3py and FourPhonon, phonon Boltzmann transport with three-phonon scattering and randomly sampled four-phonon processes, after a fit of force constants to given forces (5 atoms, 2,475 three-phonon q-points): 2.5 min on 16 vCPUs (Intel Xeon).", "Together these used 5.5 vCPU-hours."]}}